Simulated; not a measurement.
{"material": "amorphous Si₉₅Y₅ oxynitride with 24% N", "family": "silicate, aluminate and oxynitride glasses", "design": {"Al": 0, "Mg": 0, "Sr": 0, "La": 0, "Y": 5, "Sc": 0, "Ta": 0, "Ti": 0, "nitrogen": 24}, "nominal_atomic_percent": {"Si": 34.38, "Y": 1.81, "O": 48.5, "N": 15.31}, "method": "One small cell of this glass, which a learned potential quenched from the melt. r²SCAN in the DFT code relaxed the atoms without spin, in a cell whose volume the potential had set, and HSE06 was run on the result. A gap lies between a cell's highest filled and lowest empty levels at Γ, so tail and defect states count. The formation energy is from the elements' crystals and O₂ and N₂ molecules, with no correction. The quench is many orders of magnitude faster than any real melt's, and the glass has no hydrogen or pores, so a deposited film may be denser or lighter. This composition may crystallise, unmix or lose nitrogen when it is really melted.", "check_against_measurements": "None of these values has been checked against measurements.", "atoms_in_the_cell": {"N": 12, "O": 39, "Si": 27, "Y": 2}, "shows_crystalline_order": false, "formation_energy_ev_per_atom": -2.466, "r2scan_gap_ev": 4.008, "hse06_gap_ev": 4.929, "relaxation": {"converged": true, "steps": 5, "energy_change_ev": -0.095, "largest_force_left_ev_per_angstrom": 0.046}, "structure_from_the_learned_potential": {"cubic_cell_side_angstrom": 10.252, "positions_angstrom": {"N": [[4.469, 8.168, 7.301], [4.994, 1.198, 1.312], [9.582, 1.596, 2.709], [3.414, 6.199, 5.451], [4.14, 1.752, 3.602], [9.201, 9.795, 6.425], [4.574, 5.382, 7.984], [5.922, 7.539, 5.092], [4.404, 6.965, 2.818], [1.936, 1.129, 2.022], [4.595, 4.069, 2.359], [5.983, 8.696, 0.985]], "O": [[0.352, 5.323, 5.121], [3.713, 7.554, 0.139], [3.645, 8.884, 4.907], [7.966, 1.347, 4.766], [8.909, 3.745, 4.003], [4.89, 3.499, 5.995], [3.074, 3.021, 7.77], [6.885, 2.607, 2.767], [7.705, 7.53, 3.066], [1.425, 3.223, 0.519], [6.459, 5.364, 3.657], [0.928, 0.523, 4.634], [6.553, 0.67, 9.39], [6.42, 9.993, 6.139], [8.481, 7.391, 0.568], [0.994, 7.817, 10.196], [1.248, 3.082, 3.986], [7.532, 5.593, 8.867], [8.088, 3.054, 9.348], [10.127, 1.187, 0.134], [2.054, 5.603, 0.367], [3.558, 0.477, 7.13], [7.67, 1.687, 7.283], [9.833, 9.325, 1.452], [1.654, 9.107, 6.572], [6.287, 6.16, 1.193], [2.373, 6.806, 8.174], [3.558, 9.369, 2.165], [7.255, 8.078, 7.551], [9.772, 7.171, 7.078], [8.219, 6.147, 5.389], [9.285, 8.961, 8.997], [2.344, 1.109, 9.462], [9.386, 4.582, 7.391], [5.599, 2.914, 8.501], [1.067, 1.327, 7.134], [9.814, 4.896, 10.041], [7.682, 0.455, 1.34], [0.409, 4.945, 2.348]], "Si": [[4.574, 3.744, 7.545], [8.257, 2.327, 3.544], [7.816, 0.582, 6.148], [3.296, 9.252, 6.481], [6.961, 2.093, 8.658], [2.521, 1.507, 7.883], [4.248, 7.362, 4.538], [8.909, 8.472, 7.507], [6.008, 8.474, 6.492], [0.144, 4.342, 3.839], [9.27, 0.594, 1.379], [0.611, 0.067, 6.177], [4.377, 8.147, 1.555], [6.226, 0.212, 0.675], [2.281, 6.944, 9.78], [5.357, 5.523, 2.454], [7.13, 6.644, 4.345], [0.918, 1.525, 3.36], [3.639, 6.486, 7.122], [9.755, 8.345, 0.167], [0.811, 4.669, 0.763], [1.421, 1.63, 0.443], [5.264, 2.496, 2.498], [8.692, 4.519, 8.907], [9.515, 5.77, 6.284], [3.619, 0.741, 2.344], [7.203, 7.542, 1.531]], "Y": [[5.887, 6.762, 9.116], [3.541, 3.792, 4.47]]}}, "structure_relaxed_by_dft": {"cubic_cell_side_angstrom": 10.252, "positions_angstrom": {"N": [[4.469, 8.185, 7.299], [4.983, 1.201, 1.321], [9.574, 1.61, 2.683], [3.414, 6.193, 5.479], [4.109, 1.755, 3.612], [9.213, 9.799, 6.425], [4.592, 5.397, 8.005], [5.915, 7.508, 5.126], [4.426, 6.97, 2.846], [1.932, 1.121, 2.002], [4.58, 4.066, 2.373], [5.969, 8.719, 1.003]], "O": [[0.358, 5.305, 5.111], [3.699, 7.559, 0.171], [3.677, 8.907, 4.915], [7.98, 1.331, 4.753], [8.89, 3.736, 4.007], [4.939, 3.543, 6.002], [3.077, 3.05, 7.732], [6.866, 2.599, 2.765], [7.684, 7.531, 3.084], [1.428, 3.216, 0.518], [6.443, 5.35, 3.678], [0.918, 0.534, 4.619], [6.556, 0.669, 9.381], [6.426, 9.986, 6.128], [8.456, 7.408, 0.57], [0.98, 7.809, 10.205], [1.235, 3.074, 3.971], [7.541, 5.561, 8.865], [8.1, 3.033, 9.334], [10.13, 1.189, 0.105], [2.064, 5.594, 0.383], [3.559, 0.513, 7.098], [7.673, 1.698, 7.263], [9.826, 9.335, 1.435], [1.671, 9.126, 6.552], [6.277, 6.163, 1.198], [2.381, 6.816, 8.194], [3.54, 9.369, 2.186], [7.275, 8.052, 7.523], [9.799, 7.148, 7.081], [8.219, 6.147, 5.404], [9.282, 8.938, 8.984], [2.354, 1.13, 9.438], [9.394, 4.564, 7.383], [5.604, 2.923, 8.515], [1.073, 1.347, 7.108], [9.815, 4.888, 10.034], [7.68, 0.473, 1.328], [0.396, 4.933, 2.347]], "Si": [[4.602, 3.758, 7.547], [8.242, 2.321, 3.53], [7.815, 0.579, 6.139], [3.315, 9.277, 6.476], [6.961, 2.083, 8.648], [2.525, 1.539, 7.859], [4.237, 7.361, 4.567], [8.925, 8.452, 7.485], [6.017, 8.47, 6.492], [0.127, 4.322, 3.832], [9.271, 0.606, 1.355], [0.623, 0.078, 6.165], [4.362, 8.147, 1.585], [6.218, 0.229, 0.672], [2.28, 6.942, 9.8], [5.359, 5.509, 2.47], [7.122, 6.635, 4.361], [0.911, 1.53, 3.333], [3.652, 6.501, 7.136], [9.741, 8.341, 0.165], [0.814, 4.657, 0.771], [1.422, 1.625, 0.422], [5.239, 2.494, 2.515], [8.705, 4.494, 8.901], [9.52, 5.751, 6.277], [3.616, 0.741, 2.353], [7.183, 7.549, 1.551]], "Y": [[5.91, 6.727, 9.136], [3.53, 3.793, 4.519]]}}, "run_times": ["a learned potential's quench at 7 K/ps in LAMMPS, 4 melts to a run, 4 runs (398 atoms): 3,348 to 3,700 s each on 4 vCPUs (Intel Xeon).", "a learned potential's quench of 6 small cells in LAMMPS (80 atoms): 256 s on 4 vCPUs (AMD EPYC).", "r²SCAN relaxation, 6 runs (80 to 83 atoms): 33 to 58 s each on 16 vCPUs (Intel Xeon).", "r²SCAN single point, 6 runs (80 to 83 atoms): 5 to 13 s each on 16 vCPUs (AMD EPYC, Intel Xeon).", "HSE06 single point, 6 runs (80 to 83 atoms): 18 to 51 s each on 16 vCPUs (Intel Xeon)."]}